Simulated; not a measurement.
{"series": "Core-level shifts of the host's atoms around a guest on a site of B next to Si on a site of B in bulk hexagonal BN", "what_changes": "the guest and the charge, and with them at times the shape or the kind of site", "about": "These values are gathered from the members' own records, and the series may have further members that aren't given here. A pair of members is compared in the methods that have both. The methods disagree on it if two put it in opposite orders, each by more than any stated margin, and it's otherwise too close to tell if one is within that margin. Signs are counted likewise. A percentage is null where the mean size is within the margin. Agreement between methods doesn't show that they're right.", "quantities": [{"quantity": "the N 1s shift of any N that is bonded to H, or else of the defect's own N, or else of the one whose bonds it changes most, or if our count of bonds finds none, of the one within 5.5 Å that has the largest initial-state shift, against its own site in the perfect crystal (or, if it's on none, the mean of the sites), in eV", "methods_and_checks": ["Each is a ΔSCF shift in VASP, with a whole core hole, on r²SCAN's structure in a cell of 168 sites, and is positive for a higher binding energy. A small v is a vacancy. This method missed its lab check: r²SCAN's shifts of hosts' atoms were a mean 56% off those measured for the same bonds at surfaces, at interfaces and in films, mostly too large at charged defects and too small at neutral ones, and its shifts of guests were 89% off. That of Si–H in silicon had the wrong sign, and no metal's line was checked."], "members": [{"member": "Al_B–Si_B(+1)", "note": "The N is on or near a site of its own, 1.6 Å from the nearest part of the defect, and has 1 B at 1.41 Å, 1 Si at 1.63 Å and 1 Al at 1.77 Å. Another N's initial-state shift in r²SCAN is the other way, +2.61 eV against this one's -0.30.", "r²SCAN": -0.36, "HSE06": -0.36, "PBEsol": -0.33}, {"member": "Al_B–Si_B(-1)", "note": "The N is on or near a site of its own, 1.7 Å from the nearest part of the defect, and has 1 B at 1.40 Å, 1 Si at 1.72 Å and 1 Al at 1.74 Å.", "r²SCAN": -2.66, "HSE06": -2.67, "PBEsol": -2.54}, {"member": "Be_B–Si_B(0)", "note": "The N is on or near a site of its own, 1.6 Å from the nearest part of the defect, and has 1 B at 1.40 Å, 1 Be at 1.56 Å and 1 Si at 1.62 Å. Another N's initial-state shift in r²SCAN is the other way, +1.83 eV against this one's -1.35.", "r²SCAN": -1.39, "HSE06": -1.4, "PBEsol": -1.32}, {"member": "C_B–Si_B(0)", "note": "The N is on or near a site of its own, 1.3 Å from the nearest part of the defect, and has 1 C at 1.33 Å, 1 B at 1.47 Å and 1 Si at 1.82 Å. Another N's initial-state shift in r²SCAN is the other way, -0.91 eV against this one's +0.93.", "r²SCAN": 0.65, "HSE06": 0.65, "PBEsol": 0.61}, {"member": "Mg_B–Si_B(0)", "note": "The N is on or near a site of its own, 1.6 Å from the nearest part of the defect, and has 1 B at 1.39 Å, 1 Si at 1.61 Å and 1 Mg at 1.97 Å. Another N's initial-state shift in r²SCAN is the other way, +1.75 eV against this one's -1.83.", "r²SCAN": -2.01, "HSE06": -2.02, "PBEsol": -1.92}, {"member": "Si_B–Si_B(0)", "note": "The N is on or near a site of its own, 1.6 Å from the nearest part of the defect, and has 1 B at 1.43 Å and 2 Si at 1.64 to 1.75 Å. Another N's initial-state shift in r²SCAN is the other way, +2.08 eV against this one's -0.53.", "r²SCAN": -0.7, "HSE06": -0.7, "PBEsol": -0.66}], "agreement": {"margin": 0.1, "all methods": {"on_each_member's_sign": {"agree": 6, "disagree": 0}, "on_each_pair's_order": {"agree": 15, "disagree": 0}}, "HSE06 against r²SCAN": {"on_each_member's_sign": {"agree": 6, "disagree": 0}, "on_each_pair's_order": {"agree": 15, "disagree": 0}, "mean_difference": -0.005, "mean_absolute_difference_as_percent_of_the_mean_size": 0.4, "mean_absolute_difference_in_changes_between_members_as_percent_of_their_mean_size": 0.4}, "PBEsol against r²SCAN": {"on_each_member's_sign": {"agree": 6, "disagree": 0}, "on_each_pair's_order": {"agree": 15, "disagree": 0}, "mean_difference": 0.0517, "mean_absolute_difference_as_percent_of_the_mean_size": 5.0, "mean_absolute_difference_in_changes_between_members_as_percent_of_their_mean_size": 4.6}}}]}